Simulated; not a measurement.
{"series": "Reactions of Ir(hfac)(CO)2 in the gas: oxidative addition", "what_changes": "the other molecule", "about": "These values are gathered from the members' own records, and the series may have further members that aren't given here. A pair of members is compared in the methods that have both. The methods disagree on it if two put it in opposite orders, each by more than any stated margin, and it's otherwise too close to tell if one is within that margin. Signs are counted likewise. A percentage is null where the mean size is within the margin. Agreement between methods doesn't show that they're right.", "quantities": [{"quantity": "the reaction's enthalpy at 298 K, in kJ/mol", "methods_and_checks": ["Single points in def2-TZVPD in PySCF, on ωB97X-D3(BJ) structures (or in a few cases ωB97X-V's) that the learned potential OrbMol-v2 proposed, with harmonic thermal terms. Each is one reaction of free molecules in the gas, which was listed by rule, and the pair may react faster in another way. Against measurements on small molecules, ωB97M-V missed three of our five marks. Its reaction enthalpies are off by 7 kJ/mol on average (8%) in 27 cases with no transition metal, which passed, and by 20 (24%) in 14 with one, which missed. Its 16 rates of abstraction are off threefold on average, which passed. Its 12 other rates are off twentyfold, and their changes between like cases by 106%, which missed. The worst are its only two of transition metals: Ti(NMe2)4 with NH3 is ten million times too slow, for no known reason, and Fe(CO)4 with H2, which changes spin, 20,000 times too fast. Its 20 activation energies are off by 7 kJ/mol (42%), which missed. In that order CCSD(T), which lacks that Ti case, is off by 6%, 16%, elevenfold, eightfold and 21%. Four more cases have no calculated rate. Nearly all the rates are of silanes and germanes, and none is of Mo, W, Ru, Rh or Ir, nor of an exchange between centres, a silylation, an addition to an oxo or a transfer of O."], "members": [{"member": "Ir(hfac)(CO)2 + CH3CH2I → Ir(C2H5)(hfac)I(CO)2 (hfac is hexafluoroacetylacetonate, C5HO2F6)", "note": "Its own record has doubts.", "ωB97M-V": -67.8, "PW6B95-D3(BJ)": -52.8, "PBE0-D3(BJ)": -63.6, "r²SCAN-D4": -69.8}, {"member": "Ir(hfac)(CO)2 + CH3OH → IrH(CH3O)(hfac)(CO)2 (hfac is hexafluoroacetylacetonate, C5HO2F6)", "note": "Its own record has doubts.", "ωB97M-V": 26.0, "PW6B95-D3(BJ)": 40.4, "PBE0-D3(BJ)": 33.7, "r²SCAN-D4": 10.8}, {"member": "Ir(hfac)(CO)2 + CH4 → IrH(hfac)(CH3)(CO)2 (hfac is hexafluoroacetylacetonate, C5HO2F6)", "note": "Its own record has doubts.", "ωB97M-V": 39.7, "PW6B95-D3(BJ)": 61.1, "PBE0-D3(BJ)": 49.1, "r²SCAN-D4": 44.1}, {"member": "Ir(hfac)(CO)2 + H2 → IrH2(hfac)(CO)2 (hfac is hexafluoroacetylacetonate, C5HO2F6)", "note": "Its own record has doubts.", "ωB97M-V": -17.6, "PW6B95-D3(BJ)": 3.6, "PBE0-D3(BJ)": -7.5, "r²SCAN-D4": -7.2}, {"member": "Ir(hfac)(CO)2 + H2O → IrH(hfac)(OH)(CO)2 (hfac is hexafluoroacetylacetonate, C5HO2F6)", "note": "Its own record has doubts.", "ωB97M-V": 33.1, "PW6B95-D3(BJ)": 47.3, "PBE0-D3(BJ)": 41.1, "r²SCAN-D4": 20.0}, {"member": "Ir(hfac)(CO)2 + HCl → IrH(hfac)Cl(CO)2 (hfac is hexafluoroacetylacetonate, C5HO2F6)", "note": "Its own record has doubts.", "ωB97M-V": -45.7, "PW6B95-D3(BJ)": -31.6, "PBE0-D3(BJ)": -39.5, "r²SCAN-D4": -50.2}, {"member": "Ir(hfac)(CO)2 + HI → IrH(hfac)I(CO)2 (hfac is hexafluoroacetylacetonate, C5HO2F6)", "note": "Its own record has doubts.", "ωB97M-V": -71.0, "PW6B95-D3(BJ)": -57.0, "PBE0-D3(BJ)": -67.1, "r²SCAN-D4": -69.5}, {"member": "Ir(hfac)(CO)2 + N2H4 → Ir(hfac)(NH2)2(CO)2 (hfac is hexafluoroacetylacetonate, C5HO2F6)", "note": "Its own record has doubts.", "ωB97M-V": -38.4, "PW6B95-D3(BJ)": -23.0, "PBE0-D3(BJ)": -27.3, "r²SCAN-D4": -53.2}, {"member": "Ir(hfac)(CO)2 + NH3 → IrH(hfac)(NH2)(CO)2 (hfac is hexafluoroacetylacetonate, C5HO2F6)", "note": "Its own record has doubts.", "ωB97M-V": 43.3, "PW6B95-D3(BJ)": 58.4, "PBE0-D3(BJ)": 49.0, "r²SCAN-D4": 34.0}, {"member": "Ir(hfac)(CO)2 + Si2H6 → Ir(SiH3)2(hfac)(CO)2 (hfac is hexafluoroacetylacetonate, C5HO2F6)", "note": "Its own record has doubts.", "ωB97M-V": -85.7, "PW6B95-D3(BJ)": -62.3, "PBE0-D3(BJ)": -67.7, "r²SCAN-D4": -66.7}, {"member": "Ir(hfac)(CO)2 + SiH2Cl2 → Ir(SiH2Cl)(hfac)Cl(CO)2 (hfac is hexafluoroacetylacetonate, C5HO2F6)", "note": "Its own record has doubts.", "ωB97M-V": -6.6, "PW6B95-D3(BJ)": 6.8, "PBE0-D3(BJ)": -3.1, "r²SCAN-D4": -6.2}, {"member": "Ir(hfac)(CO)2 + SiH2Cl2 → IrH(SiHCl2)(hfac)(CO)2 (hfac is hexafluoroacetylacetonate, C5HO2F6)", "note": "Its own record has doubts.", "ωB97M-V": -64.6, "PW6B95-D3(BJ)": -43.5, "PBE0-D3(BJ)": -54.8, "r²SCAN-D4": -53.4}, {"member": "Ir(hfac)(CO)2 + SiH4 → IrH(SiH3)(hfac)(CO)2 (hfac is hexafluoroacetylacetonate, C5HO2F6)", "note": "Its own record has doubts.", "ωB97M-V": -43.9, "PW6B95-D3(BJ)": -25.0, "PBE0-D3(BJ)": -37.1, "r²SCAN-D4": -36.9}], "agreement": {"margin": 4.0, "all methods": {"on_each_member's_sign": {"agree": 11, "disagree": 1, "too_close_to_tell": 1}, "on_each_pair's_order": {"agree": 67, "disagree": 1, "too_close_to_tell": 10}}, "PW6B95-D3(BJ) against ωB97M-V": {"on_each_member's_sign": {"agree": 11, "disagree": 1, "too_close_to_tell": 1}, "on_each_pair's_order": {"agree": 72, "disagree": 0, "too_close_to_tell": 6}, "mean_difference": 17.0, "mean_absolute_difference_as_percent_of_the_mean_size": 38.0, "mean_absolute_difference_in_changes_between_members_as_percent_of_their_mean_size": 7.4}, "PBE0-D3(BJ) against ωB97M-V": {"on_each_member's_sign": {"agree": 12, "disagree": 0, "too_close_to_tell": 1}, "on_each_pair's_order": {"agree": 73, "disagree": 0, "too_close_to_tell": 5}, "mean_difference": 8.03, "mean_absolute_difference_as_percent_of_the_mean_size": 17.9, "mean_absolute_difference_in_changes_between_members_as_percent_of_their_mean_size": 7.9}, "r²SCAN-D4 against ωB97M-V": {"on_each_member's_sign": {"agree": 13, "disagree": 0}, "on_each_pair's_order": {"agree": 67, "disagree": 1, "too_close_to_tell": 10}, "mean_difference": -0.385, "mean_absolute_difference_as_percent_of_the_mean_size": 19.3, "mean_absolute_difference_in_changes_between_members_as_percent_of_their_mean_size": 23.7}}}, {"quantity": "the enthalpy of the fastest path's highest saddle over the free reactants at 298 K, in kJ/mol", "methods_and_checks": ["Single points in def2-TZVPD in PySCF, on ωB97X-D3(BJ) structures (or in a few cases ωB97X-V's) that the learned potential OrbMol-v2 proposed, with harmonic thermal terms. Each is one reaction of free molecules in the gas, which was listed by rule, and the pair may react faster in another way. Against measurements on small molecules, ωB97M-V missed three of our five marks. Its reaction enthalpies are off by 7 kJ/mol on average (8%) in 27 cases with no transition metal, which passed, and by 20 (24%) in 14 with one, which missed. Its 16 rates of abstraction are off threefold on average, which passed. Its 12 other rates are off twentyfold, and their changes between like cases by 106%, which missed. The worst are its only two of transition metals: Ti(NMe2)4 with NH3 is ten million times too slow, for no known reason, and Fe(CO)4 with H2, which changes spin, 20,000 times too fast. Its 20 activation energies are off by 7 kJ/mol (42%), which missed. In that order CCSD(T), which lacks that Ti case, is off by 6%, 16%, elevenfold, eightfold and 21%. Four more cases have no calculated rate. Nearly all the rates are of silanes and germanes, and none is of Mo, W, Ru, Rh or Ir, nor of an exchange between centres, a silylation, an addition to an oxo or a transfer of O."], "members": [{"member": "Ir(hfac)(CO)2 + CH3CH2I → Ir(C2H5)(hfac)I(CO)2 (hfac is hexafluoroacetylacetonate, C5HO2F6)", "note": "Its own record has doubts.", "ωB97M-V": 145.2, "PW6B95-D3(BJ)": 136.4, "PBE0-D3(BJ)": 138.8, "r²SCAN-D4": 129.1}, {"member": "Ir(hfac)(CO)2 + CH3OH → IrH(CH3O)(hfac)(CO)2 (hfac is hexafluoroacetylacetonate, C5HO2F6)", "note": "Its own record has doubts.", "ωB97M-V": 154.0, "PW6B95-D3(BJ)": 161.9, "PBE0-D3(BJ)": 152.0, "r²SCAN-D4": 128.1}, {"member": "Ir(hfac)(CO)2 + CH4 → IrH(hfac)(CH3)(CO)2 (hfac is hexafluoroacetylacetonate, C5HO2F6)", "note": "Its own record has doubts.", "ωB97M-V": 145.3, "PW6B95-D3(BJ)": 159.3, "PBE0-D3(BJ)": 145.6, "r²SCAN-D4": 142.7}, {"member": "Ir(hfac)(CO)2 + H2 → IrH2(hfac)(CO)2 (hfac is hexafluoroacetylacetonate, C5HO2F6)", "note": "Its own record has doubts.", "ωB97M-V": 83.5, "PW6B95-D3(BJ)": 98.0, "PBE0-D3(BJ)": 85.9, "r²SCAN-D4": 87.8}, {"member": "Ir(hfac)(CO)2 + H2O → IrH(hfac)(OH)(CO)2 (hfac is hexafluoroacetylacetonate, C5HO2F6)", "note": "Its own record has doubts.", "ωB97M-V": 156.2, "PW6B95-D3(BJ)": 163.0, "PBE0-D3(BJ)": 154.4, "r²SCAN-D4": 134.7}, {"member": "Ir(hfac)(CO)2 + HCl → IrH(hfac)Cl(CO)2 (hfac is hexafluoroacetylacetonate, C5HO2F6)", "note": "Its own record has doubts.", "ωB97M-V": 79.3, "PW6B95-D3(BJ)": 82.8, "PBE0-D3(BJ)": 71.1, "r²SCAN-D4": 56.8}, {"member": "Ir(hfac)(CO)2 + HI → IrH(hfac)I(CO)2 (hfac is hexafluoroacetylacetonate, C5HO2F6)", "note": "Its own record has doubts.", "ωB97M-V": 31.1, "PW6B95-D3(BJ)": 28.7, "PBE0-D3(BJ)": 17.6, "r²SCAN-D4": 9.3}, {"member": "Ir(hfac)(CO)2 + N2H4 → Ir(hfac)(NH2)2(CO)2 (hfac is hexafluoroacetylacetonate, C5HO2F6)", "note": "Its own record has doubts.", "ωB97M-V": 179.8, "PW6B95-D3(BJ)": 170.5, "PBE0-D3(BJ)": 172.1, "r²SCAN-D4": 135.9}, {"member": "Ir(hfac)(CO)2 + NH3 → IrH(hfac)(NH2)(CO)2 (hfac is hexafluoroacetylacetonate, C5HO2F6)", "note": "Its own record has doubts.", "ωB97M-V": 137.1, "PW6B95-D3(BJ)": 145.0, "PBE0-D3(BJ)": 133.5, "r²SCAN-D4": 120.3}, {"member": "Ir(hfac)(CO)2 + Si2H6 → Ir(SiH3)2(hfac)(CO)2 (hfac is hexafluoroacetylacetonate, C5HO2F6)", "note": "Its own record has doubts.", "ωB97M-V": 69.8, "PW6B95-D3(BJ)": 71.7, "PBE0-D3(BJ)": 68.4, "r²SCAN-D4": 68.9}, {"member": "Ir(hfac)(CO)2 + SiH2Cl2 → Ir(SiH2Cl)(hfac)Cl(CO)2 (hfac is hexafluoroacetylacetonate, C5HO2F6)", "note": "Its own record has doubts.", "ωB97M-V": 84.1, "PW6B95-D3(BJ)": 86.0, "PBE0-D3(BJ)": 81.5, "r²SCAN-D4": 77.5}, {"member": "Ir(hfac)(CO)2 + SiH2Cl2 → IrH(SiHCl2)(hfac)(CO)2 (hfac is hexafluoroacetylacetonate, C5HO2F6)", "note": "Its own record has doubts.", "ωB97M-V": 46.8, "PW6B95-D3(BJ)": 51.9, "PBE0-D3(BJ)": 42.4, "r²SCAN-D4": 42.8}, {"member": "Ir(hfac)(CO)2 + SiH4 → IrH(SiH3)(hfac)(CO)2 (hfac is hexafluoroacetylacetonate, C5HO2F6)", "note": "Its own record has doubts.", "ωB97M-V": 49.1, "PW6B95-D3(BJ)": 54.3, "PBE0-D3(BJ)": 45.0, "r²SCAN-D4": 45.2}], "agreement": {"margin": 4.0, "all methods": {"on_each_member's_sign": {"agree": 13, "disagree": 0}, "on_each_pair's_order": {"agree": 66, "disagree": 5, "too_close_to_tell": 7}}, "PW6B95-D3(BJ) against ωB97M-V": {"on_each_member's_sign": {"agree": 13, "disagree": 0}, "on_each_pair's_order": {"agree": 70, "disagree": 1, "too_close_to_tell": 7}, "mean_difference": 3.71, "mean_absolute_difference_as_percent_of_the_mean_size": 6.6, "mean_absolute_difference_in_changes_between_members_as_percent_of_their_mean_size": 14.4}, "PBE0-D3(BJ) against ωB97M-V": {"on_each_member's_sign": {"agree": 13, "disagree": 0}, "on_each_pair's_order": {"agree": 73, "disagree": 0, "too_close_to_tell": 5}, "mean_difference": -4.08, "mean_absolute_difference_as_percent_of_the_mean_size": 4.3, "mean_absolute_difference_in_changes_between_members_as_percent_of_their_mean_size": 8.1}, "r²SCAN-D4 against ωB97M-V": {"on_each_member's_sign": {"agree": 13, "disagree": 0}, "on_each_pair's_order": {"agree": 68, "disagree": 4, "too_close_to_tell": 6}, "mean_difference": -14.0, "mean_absolute_difference_as_percent_of_the_mean_size": 14.0, "mean_absolute_difference_in_changes_between_members_as_percent_of_their_mean_size": 26.1}}}]}